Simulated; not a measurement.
{"series": "Ordered monolayers: R = butyl; bare β-Mo₂N(001), with an N-rich top layer; 5.54 molecules per nm²", "what_changes": "the head", "about": "These values are gathered from the members' own records, and the series may have further members that aren't given here. A pair of members is compared in the methods that have both. The methods disagree on it if two put it in opposite orders, each by more than any stated margin, and it's otherwise too close to tell if one is within that margin. Signs are counted likewise. A percentage is null where the mean size is within the margin. Agreement between methods doesn't show that they're right.", "quantities": [{"quantity": "the energy of the equation, per molecule, in eV", "methods_and_checks": ["Plane-wave PAW DFT in VASP 6.6.1, at 0 K with no vibrations. rev-vdW-DF2 relaxed the structures, and r²SCAN+rVV10, optB88-vdW and BEEF-vdW are single points on those. These calculations missed our marks against measured monolayers, as their changes of work function are off by 69 to 87%, mostly too negative, and their energies are unchecked. A second, harder search of 55 random layers found a packing over 0.1 eV lower for 3 of them, by up to 0.3 eV (16%). It moved their changes of work function, which depend strongly on the packing, by about 0.14 eV (12%) on average, and by up to 1.6 eV."], "members": [{"member": "R–COOH → RCOO* + ½ H₂", "rev-vdW-DF2": -2.38, "r²SCAN+rVV10": -2.6, "optB88-vdW": -2.63, "BEEF-vdW": -1.95}, {"member": "R–NH₂ → RNH₂*", "rev-vdW-DF2": -1.26, "r²SCAN+rVV10": -1.38, "optB88-vdW": -1.4, "BEEF-vdW": -0.79}, {"member": "R–SH → RS* + ½ H₂", "rev-vdW-DF2": -1.85, "r²SCAN+rVV10": -1.94, "optB88-vdW": -1.98, "BEEF-vdW": -1.37}], "agreement": {"margin": 0.1, "all methods": {"on_each_member's_sign": {"agree": 3, "disagree": 0}, "on_each_pair's_order": {"agree": 3, "disagree": 0}}, "r²SCAN+rVV10 against rev-vdW-DF2": {"on_each_member's_sign": {"agree": 3, "disagree": 0}, "on_each_pair's_order": {"agree": 3, "disagree": 0}, "mean_difference": -0.143, "mean_absolute_difference_as_percent_of_the_mean_size": 7.8, "mean_absolute_difference_in_changes_between_members_as_percent_of_their_mean_size": 11.6}, "optB88-vdW against rev-vdW-DF2": {"on_each_member's_sign": {"agree": 3, "disagree": 0}, "on_each_pair's_order": {"agree": 3, "disagree": 0}, "mean_difference": -0.173, "mean_absolute_difference_as_percent_of_the_mean_size": 9.5, "mean_absolute_difference_in_changes_between_members_as_percent_of_their_mean_size": 10.7}, "BEEF-vdW against rev-vdW-DF2": {"on_each_member's_sign": {"agree": 3, "disagree": 0}, "on_each_pair's_order": {"agree": 3, "disagree": 0}, "mean_difference": 0.46, "mean_absolute_difference_as_percent_of_the_mean_size": 25.1, "mean_absolute_difference_in_changes_between_members_as_percent_of_their_mean_size": 4.5}}}, {"quantity": "the change of work function, in eV"}]}